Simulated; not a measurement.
{"formula": "Y3Al4Sn2", "space_group": "C2/m", "property": "orbital make-up of the electronic states", "method": {"name": "r²SCAN, with Löwdin's projections of the states", "program": "our DFT code", "known_error": "In our tests on 61 crystals, our DFT code and VASP agreed within 0.05 eV on a centre and 1 point on a share nine times in ten, but another choice of orbitals often changes a share by 10 to 60% of itself, and typically moves a centre by 0.1 eV, or by 0.3 for an early metal's d and 0.7 for a metal's p."}, "notes": ["Our DFT code projects the states on free atoms' orbitals, made orthogonal by Löwdin's method, and our own script averages over energy, so counts and shares are approximate.", "A shell's centre is the mean energy of the middle 80% of its filled states, over all its element's atoms, and its marks are the means around their 10% and 90% points. Its count includes its share of the bonds, so a formally empty shell has one too.", "Energies are from the Fermi level, and states are counted down to −17 eV. A shell may have gaps between its marks, so its centre is a mean and needn't be a level. Weight in a distant band can pull a mark far out, and the centre too.", "Densities of states are of both spins, and are converged to about 5%, except beside narrow peaks and in dips. Those at the Fermi level are averaged over about 0.1 eV, so beside a steep edge they take in its tail.", "The rest of the states lies in shells that aren't named, such as most elements' outer s, or in no orbital, as between the atoms. Most metals' empty p shells aren't projected on, so their neighbours' counts and shares take in part of that weight.", "The d shell of Y is wide enough to take in part of the neighbours' states, so its weight in the filled states and at the Fermi level can be too high.", "These states are calculated without spin–orbit coupling, which would split Sn 5p."], "structure": {"cell": {"a": 11.267, "b": 4.435, "c": 8.698, "beta": 105.63}, "sites": [["Y", "2a", 0, 0, 0], ["Y", "4i", 0.3357, 0, 0.3299], ["Al", "4i", 0.0435, 0, 0.3846], ["Al", "4i", 0.2659, 0, 0.9443], ["Sn", "4i", 0.3823, 0, 0.7196]], "relaxed_in": "r²SCAN", "starting_structure": "a guess, made by putting other elements into a known structure and scaling its cell"}, "values": {"filled_shells": {"Y 4d": {"electrons_per_atom": 2.2, "centre_eV": -2.02, "lower_mark_eV": -6.3, "upper_mark_eV": -0.3}, "Al 3p": {"electrons_per_atom": 2.3, "centre_eV": -3.06, "lower_mark_eV": -7.4, "upper_mark_eV": -0.7}, "Sn 5s": {"electrons_per_atom": 1.2, "centre_eV": -8.6, "lower_mark_eV": -9.7, "upper_mark_eV": -4.6}, "Sn 5p": {"electrons_per_atom": 3.0, "centre_eV": -3.25, "lower_mark_eV": -6.3, "upper_mark_eV": -1.3}}, "states_at_the_fermi_level_per_eV_per_atom": 0.34, "mean_states_per_eV_per_atom_in_ranges_from_the_fermi_level": {"−1.5 to 0 eV": 0.46, "−0.3 to 0 eV": 0.39, "0 to 0.3 eV": 0.32, "0 to 1.5 eV": 0.42}, "shares_at_the_fermi_level_percent": {"Y 4d": 60, "Al 3p": 25, "Sn 5p": 8, "Sn 5s": 2, "the rest": 6}, "states_at_the_fermi_level_per_eV_per_atom_of_its_element": {"Y 4d": 0.6, "Al 3p": 0.19, "Sn 5s": 0.026, "Sn 5p": 0.12}}, "ground_state": {"method": "r²SCAN", "program": "our DFT code", "energy_above_hull_meV_per_atom": 83, "magnetic_order": "none"}, "notes_on_the_results": {"notes": ["Within 1.5 eV of the Fermi level the density of states, per eV and atom and averaged over about 0.1 eV, is highest (0.68) at +1.40 eV. Within 1.5 eV of the Fermi level it is lowest (0.15) at +0.45 eV."]}, "run_times": {"this_property": ["Our DFT code, r²SCAN single point with density of states (9 atoms, 405 k-points, 2,048-point k-mesh for the density of states): 34 s on 16 vCPUs (AMD EPYC)."]}}